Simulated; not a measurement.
{"subject": "Diffusion of Ir's own atoms along the coincidence interface of Ir(111) with TiN(001)", "series": ["Solutes and the host's own atoms diffusing along the coincidence interface of Ir(111) with TiN(001), in which the moving element changes", "Diffusion of the host's own atoms along interfaces of Ir (fcc), in which the liner or cap changes"], "method": "Plane-wave PAW r²SCAN, at a cutoff of 570 eV, with no spin–orbit coupling, zero-point energy, tunnelling or entropy. The periodic cell has 184 sites and one defect, 9.8 Å from its images. Its size is fixed, as are the atoms at its second interface, 13.5 Å away through the Ir and 8.8 Å on the other side. The perfect crystal's cell has 108 sites, and meshes that are about as dense. A learned potential proposed the defect's forms and the hops between them, some of several atoms at once, from 4.5 Å into the Ir, where heights are negative, to 1.0 Å beyond the interface. An optimiser of ours then relaxed on r²SCAN's forces the forms that might be lowest, and the forms and saddles of the lowest routes, aiming at 0.03 eV/Å, on 4 k-points and with a Gaussian smearing of 0.25 eV. Those runs had no spin. For some lesser hop it found only a path that stays under the route's top, and no saddle. Each relaxed hop was traced from end to end, in steps that move no atom by more than about 1 Å, so a short one may have no points but its ends and its top. No frequencies were calculated. Each energy is a single point on 25 k-points, with a search for lower electronic states, extrapolated from a smearing of 0.15 eV. There the program solves a few k-points and interpolates to the rest, and the search's trials take a coarser mesh. The other methods are such single points on r²SCAN's deciding structures, on 25 k-points, scaled to their own volume of Ir: PBEsol (480 eV, lengths × 0.9959) and RPBE (480 eV, lengths × 1.011). Lengths, charges and moments are r²SCAN's. A route is a chain of hops that carries the defect on without end, at least partly along the named direction, and its migration barrier is its highest point over that defect's lowest form. An activation energy adds the cost of forming that defect, with the host's atoms taken from or given to the perfect crystal.", "known_errors": "In random cases without a gap, a second search, twice as hard and on another potential, changed the easiest direction's value by 0.03 eV on average (2% of the mean value), and by over 0.1 eV in 4 of 32, and the other direction's by 0.02 eV on average (1% of the mean value), and by over 0.1 eV in 3 of 32. In tests, mostly of metals' grain boundaries, a new search in a cell of about twice the area changed the easiest direction's value by 0.15 eV on average (8% of the mean value), and by over 0.1 eV in 7 of 12, and the other direction's by 0.13 eV on average (6% of the mean value), and by over 0.1 eV in 3 of 11. One ordered boundary or interface at 0 K isn't a real one, which is more disordered and has many routes.", "lab_check": "This sort missed its lab check, of activation energies along wires' interfaces. Differences between liners or caps were off by 0.39 eV, or 128% of their measured size. Real liners and caps are often amorphous, and ours are crystals.", "clean_interface": {"method": "r²SCAN", "surface_cells_of_wire_and_partner": [16, 11], "angle_between_their_shortest_lattice_vectors_deg": 4.3, "wire_strain_percent": 0, "partner_principal_strains_percent": [3.6, 0.3], "wire_thickness_A": 13.5, "partner_thickness_A": 8.8, "wire_atoms_in_a_full_layer": 16, "wire_atoms_added_at_the_interface": 0, "wires_outer_layers": [{"atoms": 16, "spacing_from_the_partners_first_layer_A": 2.41}], "pairs_across_the_interface": {"Ir-N": {"shortest_A": 2.13, "within_2.54_A": {"pairs_per_nm2": 3.9, "mean_A": 2.17}}, "Ir-Ti": {"shortest_A": 2.52, "within_3.61_A": {"pairs_per_nm2": 42.0, "mean_A": 2.97}}}, "work_of_separation_J_m2": 2.15, "work_of_parting_one_layer_within_the_wire_J_m2": 4.03, "found_by": "learned potentials' searches over translations and the number of the wire's atoms, with the lowest forms relaxed in r²SCAN. The orientation and termination were chosen, and the interface was kept sharp."}, "in_the_perfect_crystal": [{"defect": "the Ir vacancy", "searched": {"PET-MAD": {"starts": 5, "forms": 1, "paths": 1}, "r²SCAN": {"forms": 1, "paths": 1}}, "forms": [{"form": "A", "emptiest_Ir_site_before_it_was_emptied": {"neighbours_A": {"Ir": [2.72, 2.72, 2.72, 2.72, 2.72, 2.72, 2.72, 2.72, 2.72, 2.72, 2.72, 2.72]}, "next_atom_beyond_those_A": 3.84, "Voronoi_volume_A3": 14.2}, "nearest_atom_to_that_site_now_A": 2.68, "over_the_lowest_form_eV": {"r²SCAN": 0.0}}], "formation_energy_eV": {"r²SCAN": 1.67, "PBEsol": 1.91, "RPBE": 1.58}, "main_hops": [{"hop": 1, "between_forms": ["A", "A"], "atoms_that_move_A": [["Ir", 2.64]], "Ir_at_the_top": {"neighbours_A": {"Ir": [2.49, 2.49, 2.49, 2.49, 2.9, 2.9, 2.9, 2.91]}, "next_atom_beyond_those_A": 3.6, "Voronoi_volume_A3": 17.7, "Bader_charge_e": 0.09}, "top_over_its_two_ends_eV": {"r²SCAN": [2.66, 2.66]}, "top_over_the_lowest_form_eV": {"r²SCAN": 2.66}}], "lowest_route_in_any_direction": {"hops_in_a_repeat": 1, "repeat_A": 2.72, "highest_hop": 1, "migration_barrier_eV": {"r²SCAN": 2.66, "PBEsol": 2.8, "RPBE": 2.49}}}, {"defect": "the Ir interstitial", "searched": {"PET-MAD": {"starts": 36, "forms": 2, "paths": 62}, "r²SCAN": {"forms": 2, "paths": 1}}, "forms": [{"form": "A", "Ir_atom_farthest_off_a_site": {"neighbours_A": {"Ir": [2.2, 2.39, 2.39, 2.4, 2.4, 2.76, 2.89, 2.91, 2.91, 2.93]}, "next_atom_beyond_those_A": 3.8, "Voronoi_volume_A3": 12.7, "from_the_nearest_Ir_site_A": 1.1, "Bader_charge_e": -0.03}, "host_atoms_well_off_their_sites": 2, "over_the_lowest_form_eV": {"r²SCAN": 0.0}}, {"form": "B", "Ir_atom_farthest_off_a_site": {"neighbours_A": {"Ir": [2.22, 2.22, 2.22, 2.22]}, "next_atom_beyond_those_A": 3.19, "Voronoi_volume_A3": 13.6, "from_the_nearest_Ir_site_A": 1.66, "Bader_charge_e": 0.2}, "host_atoms_well_off_their_sites": 1, "over_the_lowest_form_eV": {"r²SCAN": 1.78}}], "formation_energy_eV": {"r²SCAN": 9.38, "PBEsol": 9.79, "RPBE": 8.62}, "main_hops": [{"hop": 1, "between_forms": ["A", "A"], "atoms_that_move_A": [["Ir", 1.17], ["Ir", 0.82], ["Ir", 0.81]], "Ir_at_the_top": {"neighbours_A": {"Ir": [2.23, 2.32, 2.36, 2.36, 2.41, 2.56]}, "next_atom_beyond_those_A": 2.98, "Voronoi_volume_A3": 12.6, "Bader_charge_e": 0.02}, "top_over_its_two_ends_eV": {"r²SCAN": [0.09, 0.09]}, "top_over_the_lowest_form_eV": {"r²SCAN": 0.09}}], "lowest_route_in_any_direction": {"hops_in_a_repeat": 2, "repeat_A": 3.84, "highest_hop": 1, "migration_barrier_eV": {"r²SCAN": 0.09, "PBEsol": 0.12, "RPBE": 0.1}}}], "at_the_interface": [{"defect": "the Ir vacancy", "searched": {"PET-MAD": {"starts": 64, "forms": 37, "paths": 152}, "r²SCAN": {"forms": 17, "paths": 11, "further_tops_looked_at": 4}}, "forms": [{"form": "A", "emptiest_Ir_site_before_it_was_emptied": {"height_A": -3.53, "neighbours_A": {"Ir": [2.67, 2.68, 2.69, 2.69, 2.69, 2.7, 2.71, 2.71, 2.73, 2.73, 2.75, 2.77]}, "next_atom_beyond_those_A": 3.78, "Voronoi_volume_A3": 14.1}, "nearest_atom_to_that_site_now_A": 2.53, "over_the_lowest_form_eV": {"r²SCAN": 0.0}}, {"form": "B", "emptiest_Ir_site_before_it_was_emptied": {"height_A": -3.54, "neighbours_A": {"Ir": [2.67, 2.69, 2.69, 2.7, 2.7, 2.71, 2.72, 2.72, 2.72, 2.73, 2.73, 2.74]}, "next_atom_beyond_those_A": 3.79, "Voronoi_volume_A3": 14.1}, "nearest_atom_to_that_site_now_A": 2.58, "over_the_lowest_form_eV": {"r²SCAN": 0.03}}, {"form": "C", "emptiest_Ir_site_before_it_was_emptied": {"height_A": -3.49, "neighbours_A": {"Ir": [2.66, 2.69, 2.69, 2.69, 2.7, 2.72, 2.72, 2.72, 2.73, 2.74, 2.74, 2.75]}, "next_atom_beyond_those_A": 3.8, "Voronoi_volume_A3": 14.1}, "nearest_atom_to_that_site_now_A": 2.52, "over_the_lowest_form_eV": {"r²SCAN": 0.08}}, {"form": "D", "emptiest_Ir_site_before_it_was_emptied": {"height_A": -1.24, "neighbours_A": {"Ti": [2.62, 3.1], "Ir": [2.66, 2.67, 2.69, 2.7, 2.71, 2.72, 2.77, 2.77, 2.84], "N": [2.85, 3.28]}, "next_atom_beyond_those_A": 3.61, "Voronoi_volume_A3": 14.7}, "nearest_atom_to_that_site_now_A": 2.61, "over_the_lowest_form_eV": {"r²SCAN": 0.14}}, {"form": "E", "emptiest_Ir_site_before_it_was_emptied": {"height_A": -1.24, "neighbours_A": {"Ti": [2.65, 3.04], "Ir": [2.66, 2.67, 2.68, 2.69, 2.7, 2.72, 2.73, 2.75, 2.84], "N": [2.88, 3.28]}, "next_atom_beyond_those_A": 3.65, "Voronoi_volume_A3": 14.6}, "nearest_atom_to_that_site_now_A": 2.58, "over_the_lowest_form_eV": {"r²SCAN": 0.18}}, {"form": "F", "emptiest_Ir_site_before_it_was_emptied": {"height_A": -1.29, "neighbours_A": {"Ti": [2.56, 3.12], "Ir": [2.67, 2.67, 2.68, 2.68, 2.71, 2.72, 2.73, 2.8, 2.81], "N": [3.11, 3.21]}, "next_atom_beyond_those_A": 3.69, "Voronoi_volume_A3": 14.7}, "nearest_atom_to_that_site_now_A": 2.55, "over_the_lowest_form_eV": {"r²SCAN": 0.25}}, {"form": "G", "emptiest_Ir_site_before_it_was_emptied": {"height_A": -1.34, "neighbours_A": {"Ti": [2.57, 3.1], "Ir": [2.67, 2.67, 2.69, 2.69, 2.69, 2.69, 2.72, 2.72, 2.75], "N": [3.07, 3.23]}, "next_atom_beyond_those_A": 3.75, "Voronoi_volume_A3": 14.4}, "nearest_atom_to_that_site_now_A": 2.15, "over_the_lowest_form_eV": {"r²SCAN": 0.3}}, {"form": "H", "emptiest_Ir_site_before_it_was_emptied": {"height_A": -1.32, "neighbours_A": {"Ti": [2.57, 3.14], "Ir": [2.66, 2.66, 2.68, 2.69, 2.71, 2.72, 2.72, 2.72, 2.75], "N": [3.02, 3.3]}, "next_atom_beyond_those_A": 3.69, "Voronoi_volume_A3": 14.5}, "nearest_atom_to_that_site_now_A": 2.27, "over_the_lowest_form_eV": {"r²SCAN": 0.38}}, {"form": "I", "emptiest_Ir_site_before_it_was_emptied": {"height_A": -1.3, "neighbours_A": {"Ti": [2.52], "Ir": [2.68, 2.68, 2.69, 2.69, 2.71, 2.72, 2.73, 2.77, 2.8]}, "next_atom_beyond_those_A": 3.14, "Voronoi_volume_A3": 14.8}, "nearest_atom_to_that_site_now_A": 2.58, "over_the_lowest_form_eV": {"r²SCAN": 0.39}}, {"form": "J", "emptiest_Ir_site_before_it_was_emptied": {"height_A": -1.28, "neighbours_A": {"Ti": [2.58, 3.02], "Ir": [2.65, 2.65, 2.66, 2.69, 2.7, 2.72, 2.74, 2.77, 2.79], "N": [3.09, 3.22]}, "next_atom_beyond_those_A": 3.76, "Voronoi_volume_A3": 14.5}, "nearest_atom_to_that_site_now_A": 2.55, "over_the_lowest_form_eV": {"r²SCAN": 0.42}}, {"form": "K", "emptiest_Ir_site_before_it_was_emptied": {"height_A": -1.28, "neighbours_A": {"Ti": [2.55], "Ir": [2.65, 2.66, 2.66, 2.7, 2.7, 2.73, 2.74, 2.75, 2.79]}, "next_atom_beyond_those_A": 3.15, "Voronoi_volume_A3": 14.6}, "nearest_atom_to_that_site_now_A": 2.6, "over_the_lowest_form_eV": {"r²SCAN": 0.5}}, {"form": "L", "emptiest_Ir_site_before_it_was_emptied": {"height_A": -1.33, "neighbours_A": {"Ir": [2.66, 2.67, 2.68, 2.69, 2.7, 2.7, 2.71, 2.72, 2.74], "Ti": [2.67, 2.79], "N": [3.11, 3.13]}, "next_atom_beyond_those_A": 3.78, "Voronoi_volume_A3": 14.3}, "nearest_atom_to_that_site_now_A": 2.61, "over_the_lowest_form_eV": {"r²SCAN": 0.69}}, {"form": "M", "emptiest_Ir_site_before_it_was_emptied": {"height_A": -1.28, "neighbours_A": {"Ti": [2.55], "Ir": [2.65, 2.66, 2.66, 2.7, 2.7, 2.73, 2.74, 2.75, 2.79]}, "next_atom_beyond_those_A": 3.15, "Voronoi_volume_A3": 14.6}, "nearest_atom_to_that_site_now_A": 1.51, "host_atoms_well_off_their_sites": 1, "over_the_lowest_form_eV": {"r²SCAN": 1.38}}], "formation_energy_eV": {"r²SCAN": 1.14, "PBEsol": 1.4, "RPBE": 1.07}, "main_hops": [{"hop": 1, "between_forms": ["J", "E"], "atoms_that_move_A": [["Ir", 2.67]], "Ir_at_the_top": {"height_A": -0.85, "neighbours_A": {"N": [2.15], "Ti": [2.51, 2.83], "Ir": [2.52, 2.61, 2.69, 2.9]}, "next_atom_beyond_those_A": 3.06, "Voronoi_volume_A3": 17.1, "Bader_charge_e": -0.12}, "top_over_its_two_ends_eV": {"r²SCAN": [0.97, 1.21]}, "top_over_the_lowest_form_eV": {"r²SCAN": 1.39}}, {"hop": 2, "between_forms": ["M", "J"], "atoms_that_move_A": [["Ir", 1.55]], "Ir_at_the_top": {"height_A": -0.76, "neighbours_A": {"N": [2.08]}, "next_atom_beyond_those_A": 2.5, "Voronoi_volume_A3": 17.1, "Bader_charge_e": -0.15}, "top_over_its_two_ends_eV": {"r²SCAN": [0.02, 0.98]}, "top_over_the_lowest_form_eV": {"r²SCAN": 1.4}}, {"hop": 3, "between_forms": ["H", "E"], "atoms_that_move_A": [["Ir", 2.31]], "Ir_at_the_top": {"height_A": -0.79, "neighbours_A": {"N": [2.11], "Ti": [2.51, 2.67], "Ir": [2.54, 2.57, 2.73]}, "next_atom_beyond_those_A": 3.07, "Voronoi_volume_A3": 17.1, "Bader_charge_e": -0.08}, "top_over_its_two_ends_eV": {"r²SCAN": [1.25, 1.45]}, "top_over_the_lowest_form_eV": {"r²SCAN": 1.63}}, {"hop": 4, "between_forms": ["K", "L"], "atoms_that_move_A": [["Ir", 2.68]], "Ir_at_the_top": {"height_A": -0.73, "neighbours_A": {"N": [2.11], "Ti": [2.49, 2.55], "Ir": [2.5, 2.58, 2.78]}, "next_atom_beyond_those_A": 3.07, "Voronoi_volume_A3": 17.1, "Bader_charge_e": -0.13}, "top_over_its_two_ends_eV": {"r²SCAN": [1.19, 1.0]}, "top_over_the_lowest_form_eV": {"r²SCAN": 1.69}}], "lowest_route_along_[-101]": {"hops_in_a_repeat": 11, "repeat_A": {"[-101]": 2.72, "[1-21]": 9.42}, "highest_hop": 4, "migration_barrier_eV": {"r²SCAN": 1.69, "PBEsol": 1.37, "RPBE": 1.48}}, "lowest_route_along_[1-21]": {"hops_in_a_repeat": 11, "repeat_A": {"[-101]": 2.72, "[1-21]": 9.42}, "highest_hop": 4, "migration_barrier_eV": {"r²SCAN": 1.69, "PBEsol": 1.37, "RPBE": 1.48}}}, {"defect": "the Ir interstitial", "searched": {"PET-MAD": {"starts": 284, "forms": 66, "paths": 832}, "r²SCAN": {"forms": 21, "paths": 8, "further_tops_looked_at": 2}}, "forms": [{"form": "A", "Ir_atom_farthest_off_a_site": {"height_A": 0.59, "neighbours_A": {"N": [1.9]}, "next_atom_beyond_those_A": 2.34, "Voronoi_volume_A3": 12.6, "from_the_nearest_Ir_site_A": 2.3, "Bader_charge_e": -0.52}, "host_atoms_well_off_their_sites": 2, "over_the_lowest_form_eV": {"r²SCAN": 0.0}}, {"form": "B", "Ir_atom_farthest_off_a_site": {"height_A": 0.62, "neighbours_A": {"N": [1.91, 2.17], "Ti": [2.29, 2.39], "Ir": [2.51]}, "next_atom_beyond_those_A": 2.57, "Voronoi_volume_A3": 11.7, "from_the_nearest_Ir_site_A": 2.18, "Bader_charge_e": -0.08}, "host_atoms_well_off_their_sites": 1, "over_the_lowest_form_eV": {"r²SCAN": 0.08}}, {"form": "C", "Ir_atom_farthest_off_a_site": {"height_A": 0.53, "neighbours_A": {"N": [1.86]}, "next_atom_beyond_those_A": 2.3, "Voronoi_volume_A3": 12.3, "from_the_nearest_Ir_site_A": 2.23, "Bader_charge_e": -0.35}, "host_atoms_well_off_their_sites": 2, "over_the_lowest_form_eV": {"r²SCAN": 0.12}}, {"form": "D", "Ir_atom_farthest_off_a_site": {"height_A": 0.61, "neighbours_A": {"N": [1.91, 2.16], "Ti": [2.29, 2.39], "Ir": [2.5]}, "next_atom_beyond_those_A": 2.55, "Voronoi_volume_A3": 11.7, "from_the_nearest_Ir_site_A": 2.11, "Bader_charge_e": -0.08}, "host_atoms_well_off_their_sites": 1, "over_the_lowest_form_eV": {"r²SCAN": 0.16}}, {"form": "E", "Ir_atom_farthest_off_a_site": {"height_A": -1.58, "neighbours_A": {"Ir": [2.36, 2.39, 2.46, 2.46, 2.62, 2.64, 2.73]}, "next_atom_beyond_those_A": 2.97, "Voronoi_volume_A3": 14.1, "from_the_nearest_Ir_site_A": 1.48, "Bader_charge_e": -0.11}, "host_atoms_well_off_their_sites": 2, "over_the_lowest_form_eV": {"r²SCAN": 0.29}}, {"form": "F", "Ir_atom_farthest_off_a_site": {"height_A": -1.59, "neighbours_A": {"Ir": [2.33, 2.39, 2.42, 2.45, 2.63, 2.68, 2.77]}, "next_atom_beyond_those_A": 2.99, "Voronoi_volume_A3": 14.1, "from_the_nearest_Ir_site_A": 1.42, "Bader_charge_e": -0.1}, "host_atoms_well_off_their_sites": 2, "over_the_lowest_form_eV": {"r²SCAN": 0.33}}, {"form": "G", "Ir_atom_farthest_off_a_site": {"height_A": -1.59, "neighbours_A": {"Ir": [2.33, 2.39, 2.42, 2.45, 2.63, 2.68, 2.77]}, "next_atom_beyond_those_A": 2.99, "Voronoi_volume_A3": 14.1, "from_the_nearest_Ir_site_A": 1.43, "Bader_charge_e": -0.1}, "host_atoms_well_off_their_sites": 2, "over_the_lowest_form_eV": {"r²SCAN": 0.34}}, {"form": "H", "Ir_atom_farthest_off_a_site": {"height_A": 0.39, "neighbours_A": {"N": [1.86]}, "next_atom_beyond_those_A": 2.33, "Voronoi_volume_A3": 12.3, "from_the_nearest_Ir_site_A": 2.1, "Bader_charge_e": -0.47}, "host_atoms_well_off_their_sites": 2, "over_the_lowest_form_eV": {"r²SCAN": 0.35}}, {"form": "I", "Ir_atom_farthest_off_a_site": {"height_A": -0.15, "neighbours_A": {"N": [1.9]}, "next_atom_beyond_those_A": 2.32, "Voronoi_volume_A3": 12.5, "from_the_nearest_Ir_site_A": 1.53, "Bader_charge_e": -0.16}, "host_atoms_well_off_their_sites": 2, "over_the_lowest_form_eV": {"r²SCAN": 0.68}}, {"form": "J", "Ir_atom_farthest_off_a_site": {"height_A": 0.15, "neighbours_A": {"N": [1.98, 2.23], "Ti": [2.34, 2.38], "Ir": [2.37, 2.41]}, "next_atom_beyond_those_A": 2.71, "Voronoi_volume_A3": 11.5, "from_the_nearest_Ir_site_A": 1.82, "Bader_charge_e": -0.04}, "host_atoms_well_off_their_sites": 1, "over_the_lowest_form_eV": {"r²SCAN": 0.88}}, {"form": "K", "Ir_atom_farthest_off_a_site": {"height_A": -0.03, "neighbours_A": {"N": [1.89]}, "next_atom_beyond_those_A": 2.33, "Voronoi_volume_A3": 12.2, "from_the_nearest_Ir_site_A": 1.68, "Bader_charge_e": -0.28}, "host_atoms_well_off_their_sites": 1, "over_the_lowest_form_eV": {"r²SCAN": 0.93}}, {"form": "L", "Ir_atom_farthest_off_a_site": {"height_A": 0.04, "neighbours_A": {"N": [1.98, 2.19], "Ir": [2.35, 2.46], "Ti": [2.38, 2.39]}, "next_atom_beyond_those_A": 2.62, "Voronoi_volume_A3": 11.6, "from_the_nearest_Ir_site_A": 1.63, "Bader_charge_e": -0.0}, "host_atoms_well_off_their_sites": 1, "over_the_lowest_form_eV": {"r²SCAN": 1.07}}, {"form": "M", "Ir_atom_farthest_off_a_site": {"height_A": -1.58, "neighbours_A": {"Ir": [2.33, 2.4, 2.43, 2.44, 2.62, 2.74, 2.76]}, "next_atom_beyond_those_A": 3.01, "Voronoi_volume_A3": 14.1, "from_the_nearest_Ir_site_A": 1.48, "Bader_charge_e": -0.15}, "host_atoms_well_off_their_sites": 2, "over_the_lowest_form_eV": {"r²SCAN": 1.18}}], "formation_energy_eV": {"r²SCAN": 3.79, "PBEsol": 3.68, "RPBE": 3.32}, "main_hops": [{"hop": 1, "between_forms": ["J", "L"], "atoms_that_move_A": [["Ir", 0.76]], "Ir_at_the_top": {"height_A": 0.03, "neighbours_A": {"N": [2.06, 2.09], "Ir": [2.35, 2.52, 2.53], "Ti": [2.37, 2.38]}, "next_atom_beyond_those_A": 3.09, "Voronoi_volume_A3": 11.7, "Bader_charge_e": 0.03}, "top_over_its_two_ends_eV": {"r²SCAN": [0.27, 0.09]}, "top_over_the_lowest_form_eV": {"r²SCAN": 1.15}}, {"hop": 2, "between_forms": ["I", "M"], "atoms_that_move_A": [["Ir", 1.14], ["Ir", 1.12]], "Ir_at_the_top": {"height_A": -1.58, "neighbours_A": {"Ir": [2.33, 2.4, 2.43, 2.44, 2.62, 2.74, 2.76]}, "next_atom_beyond_those_A": 3.01, "Voronoi_volume_A3": 14.1, "Bader_charge_e": -0.15}, "top": "Its higher end, as no barrier was found between the two.", "top_over_its_two_ends_eV": {"r²SCAN": [0.49, 0.0]}, "top_over_the_lowest_form_eV": {"r²SCAN": 1.18}}, {"hop": 3, "between_forms": ["I", "K"], "atoms_that_move_A": [["Ir", 1.49]], "Ir_at_the_top": {"height_A": -0.06, "neighbours_A": {"N": [1.86]}, "next_atom_beyond_those_A": 2.31, "Voronoi_volume_A3": 12.3, "Bader_charge_e": -0.27}, "top": "A saddle that converged only to 0.13 eV/Å.", "top_over_its_two_ends_eV": {"r²SCAN": [0.64, 0.39]}, "top_over_the_lowest_form_eV": {"r²SCAN": 1.32}}, {"hop": 4, "between_forms": ["M", "G"], "atoms_that_move_A": [["Ir", 1.8], ["Ir", 1.7], ["Ir", 1.35], ["Ir", 1.14]], "Ir_at_the_top": {"height_A": -0.29, "neighbours_A": {"N": [1.99], "Ir": [2.32, 2.4, 2.51], "Ti": [2.47, 2.47]}, "next_atom_beyond_those_A": 2.83, "Voronoi_volume_A3": 12.8, "Bader_charge_e": -0.17}, "top": "A saddle that converged only to 0.04 eV/Å.", "top_over_its_two_ends_eV": {"r²SCAN": [0.2, 1.04]}, "top_over_the_lowest_form_eV": {"r²SCAN": 1.38}}], "lowest_route_along_[-101]": {"hops_in_a_repeat": 8, "repeat_A": {"[-101]": 2.72, "[1-21]": 9.42}, "highest_hop": 4, "migration_barrier_eV": {"r²SCAN": 1.38, "PBEsol": 1.57, "RPBE": 1.26}}, "lowest_route_along_[1-21]": {"hops_in_a_repeat": 8, "repeat_A": {"[-101]": 2.72, "[1-21]": 9.42}, "highest_hop": 4, "migration_barrier_eV": {"r²SCAN": 1.38, "PBEsol": 1.57, "RPBE": 1.26}}}], "result": {"in the perfect crystal": {"carried_in_r²SCAN_by": "the Ir vacancy", "activation_energy_eV": {"r²SCAN": 4.33, "PBEsol": 4.71, "RPBE": 4.07}}, "along [-101]": {"carried_in_r²SCAN_by": "the Ir vacancy", "activation_energy_eV": {"r²SCAN": 2.83, "PBEsol": 2.77, "RPBE": 2.55}}, "along [1-21]": {"carried_in_r²SCAN_by": "the Ir vacancy", "activation_energy_eV": {"r²SCAN": 2.83, "PBEsol": 2.77, "RPBE": 2.55}}, "easiest_direction_less_the_perfect_crystal_eV": {"r²SCAN": -1.5, "PBEsol": -1.93, "RPBE": -1.52}, "agreement": "The methods agree on the sign. In r²SCAN, PBEsol and RPBE the activation energy is lower along the interface. They span 0.43 eV, or 22% of the largest.", "log10_rates": {"about": "The common logarithm of (kT/h) exp(−E/kT), per second, with that activation energy as E. The prefactor is assumed, and entropies and correlation are left out, so it may be off by a few powers of ten.", "at_100_C": {"easiest direction": {"r²SCAN": -25.3, "PBEsol": -24.5, "RPBE": -21.5, "spread": 3.8}, "perfect crystal": {"r²SCAN": -45.6, "PBEsol": -50.7, "RPBE": -42.1, "spread": 8.6}}, "at_400_C": {"easiest direction": {"r²SCAN": -8.0, "PBEsol": -7.6, "RPBE": -5.9, "spread": 2.1}, "perfect crystal": {"r²SCAN": -19.3, "PBEsol": -22.1, "RPBE": -17.3, "spread": 4.8}}}}, "structures": {"of": "the Ir vacancy, at the interface, relaxed in r²SCAN", "cell_A": [[-2.7187, 9.4178, 0.0], [-10.8748, 0.0, 0.0], [0.2571, 1.3973, 22.3014]], "interface_at_z_A": 11.15, "symbols": "Ti N Ti N Ti N Ti N Ti N Ti N Ti N Ti N Ti N Ti N Ti N Ir Ir Ir Ir Ir Ir Ir Ir Ir Ir Ir Ir Ir Ir Ir Ir N N N N N N N N N N N Ti Ti Ti Ti Ti Ti Ti Ti Ti Ti Ti Ti N Ti N Ti N Ti N Ti N Ti N Ti N Ti N Ti N Ti N Ti N Ti N Ti N Ti N Ti N Ti N Ti N Ti N Ti N Ti N Ti N Ti N Ir Ir Ir Ir Ir Ir Ir Ir Ir Ir Ir Ir Ir Ir Ir Ir Ir Ir Ir Ir Ir Ir Ir Ir Ir Ir Ir Ir Ir Ir Ir Ir Ir Ir Ir Ir Ir Ir Ir Ir Ir Ir Ir Ir Ir Ir Ir Ir Ir Ir Ir Ir Ir Ir Ir Ir Ir Ir Ir Ir Ir Ir Ir Ir Ir Ir Ir Ir Ir Ir Ir Ir Ir Ir Ir Ir Ir Ir Ir", "lowest_form_A": [[8.0, -3.96, 18.77], [10.11, -4.37, 18.76], [10.46, -2.0, 18.84], [1.76, -2.56, 18.61], [9.67, -6.52, 18.77], [11.78, -6.96, 18.81], [12.21, -4.51, 18.84], [3.54, -5.06, 18.79], [3.95, -3.01, 18.84], [5.96, -3.45, 18.52], [8.66, 0.41, 18.85], [10.9, -0.01, 18.61], [3.19, -7.45, 18.81], [5.22, -7.68, 18.72], [5.65, -5.52, 18.77], [7.66, -6.02, 18.47], [2.19, -0.53, 18.81], [4.23, -0.82, 18.7], [7.31, -8.08, 18.77], [6.63, 0.84, 18.51], [6.28, -1.28, 18.84], [8.4, -1.81, 18.75], [5.64, -7.23, 20.87], [4.22, -4.86, 20.9], [2.88, -2.5, 21.18], [1.54, -0.16, 21.24], [8.39, -7.2, 21.12], [6.99, -4.83, 21.12], [5.62, -2.49, 21.13], [4.29, -0.17, 20.91], [11.13, -7.21, 20.89], [9.7, -4.83, 20.84], [8.35, -2.45, 20.89], [7.03, -0.14, 21.14], [2.91, -7.22, 21.27], [12.44, -4.86, 21.28], [11.09, -2.5, 21.24], [9.74, -0.16, 21.19], [3.86, -3.0, 12.36], [6.38, -1.32, 12.49], [5.56, -5.56, 12.36], [8.09, -3.84, 12.54], [10.51, -2.18, 12.56], [7.28, -8.12, 12.3], [9.79, -6.43, 12.54], [12.23, -4.7, 12.6], [8.79, 0.4, 12.51], [3.04, -7.22, 12.55], [2.13, -0.46, 12.33], [1.69, -2.54, 12.28], [4.24, -0.84, 12.2], [3.41, -5.16, 12.28], [5.99, -3.41, 12.28], [8.48, -1.81, 11.98], [5.13, -7.69, 12.26], [7.74, -6.08, 12.27], [10.16, -4.27, 12.12], [6.8, 0.75, 12.34], [11.87, -6.73, 12.13], [10.8, 0.12, 12.29], [3.85, -2.98, 14.45], [5.95, -3.44, 14.43], [6.35, -1.32, 14.46], [8.43, -1.72, 14.56], [5.54, -5.55, 14.44], [7.68, -6.0, 14.42], [8.07, -3.89, 14.46], [10.15, -4.3, 14.58], [10.5, -2.1, 14.49], [1.74, -2.57, 14.47], [7.28, -8.15, 14.44], [6.69, 0.85, 14.43], [9.84, -6.44, 14.47], [11.87, -6.86, 14.58], [12.25, -4.67, 14.54], [3.47, -5.12, 14.52], [8.79, 0.42, 14.5], [10.89, 0.0, 14.46], [3.07, -7.29, 14.53], [5.19, -7.71, 14.44], [2.11, -0.45, 14.47], [4.22, -0.86, 14.42], [5.93, -3.38, 16.57], [8.06, -3.86, 16.63], [8.41, -1.75, 16.66], [10.5, -2.16, 16.68], [7.67, -6.03, 16.53], [9.78, -6.44, 16.63], [10.15, -4.28, 16.69], [12.25, -4.73, 16.72], [1.78, -2.54, 16.61], [3.85, -2.99, 16.6], [6.68, 0.79, 16.56], [8.78, 0.4, 16.67], [11.87, -6.85, 16.74], [3.09, -7.27, 16.69], [3.46, -5.16, 16.68], [5.56, -5.58, 16.57], [10.86, -0.01, 16.61], [2.13, -0.43, 16.6], [5.21, -7.72, 16.57], [7.29, -8.14, 16.57], [4.23, -0.82, 16.56], [6.32, -1.3, 16.63], [3.96, -0.02, 0.93], [5.32, -7.08, 0.97], [3.96, -4.72, 1.03], [2.63, -2.34, 1.1], [6.71, 0.03, 1.02], [8.07, -7.05, 0.98], [6.71, -4.69, 1.01], [5.34, -2.36, 1.01], [9.42, 0.0, 1.09], [10.77, -7.07, 1.04], [9.41, -4.7, 1.01], [8.07, -2.33, 1.04], [1.28, 0.02, 1.11], [2.63, -7.06, 1.15], [12.15, -4.72, 1.14], [10.79, -2.37, 1.14], [5.34, -0.78, 3.22], [6.7, -7.86, 3.22], [5.35, -5.5, 3.22], [4.0, -3.14, 3.27], [8.03, -0.78, 3.26], [9.4, -7.86, 3.25], [8.05, -5.51, 3.22], [6.69, -3.14, 3.22], [10.79, -0.78, 3.29], [12.13, -7.86, 3.28], [10.76, -5.51, 3.26], [9.4, -3.15, 3.26], [2.64, -0.78, 3.28], [4.01, -7.84, 3.3], [2.66, -5.49, 3.32], [1.29, -3.14, 3.3], [6.67, -1.55, 5.49], [8.06, -8.65, 5.53], [6.68, -6.29, 5.48], [5.33, -3.93, 5.49], [9.4, -1.57, 5.44], [10.76, -8.65, 5.48], [9.4, -6.32, 5.46], [8.03, -3.94, 5.45], [1.28, -1.56, 5.51], [2.63, -8.62, 5.48], [12.14, -6.28, 5.46], [10.78, -3.93, 5.45], [4.0, -1.56, 5.52], [5.36, -8.64, 5.53], [4.0, -6.28, 5.53], [2.64, -3.92, 5.54], [8.04, -2.34, 7.6], [8.04, -7.07, 7.68], [6.69, -4.73, 7.68], [10.77, -2.37, 7.64], [9.42, -0.02, 7.61], [10.76, -7.09, 7.62], [9.41, -4.71, 7.61], [2.63, -2.36, 7.81], [1.27, -0.01, 7.72], [2.62, -7.05, 7.66], [12.12, -4.72, 7.66], [5.34, -2.37, 7.71], [3.98, -0.01, 7.76], [5.36, -7.07, 7.81], [4.01, -4.7, 7.81], [9.4, -3.16, 9.81], [7.94, -0.76, 9.69], [9.41, -7.97, 9.72], [8.08, -5.49, 9.84], [12.03, -3.17, 9.87], [10.67, -0.81, 9.87], [12.1, -7.86, 9.82], [10.76, -5.5, 9.85], [3.91, -3.17, 10.25], [2.49, -0.81, 10.18], [3.9, -7.9, 9.91], [2.54, -5.55, 9.87], [6.72, -3.14, 9.84], [5.38, -0.78, 9.82], [6.77, -7.91, 10.14], [5.32, -5.54, 10.23]], "top_of_the_easiest_route_A": [[8.0, -3.96, 18.77], [10.11, -4.37, 18.76], [10.46, -2.0, 18.84], [1.76, -2.56, 18.61], [9.67, -6.52, 18.77], [11.78, -6.96, 18.81], [12.21, -4.51, 18.84], [3.54, -5.06, 18.79], [3.95, -3.01, 18.84], [5.96, -3.45, 18.52], [8.66, 0.41, 18.85], [10.9, -0.01, 18.61], [3.19, -7.45, 18.81], [5.22, -7.68, 18.72], [5.65, -5.52, 18.77], [7.66, -6.02, 18.47], [2.19, -0.53, 18.81], [4.23, -0.82, 18.7], [7.31, -8.08, 18.77], [6.63, 0.84, 18.51], [6.28, -1.28, 18.84], [8.4, -1.81, 18.75], [5.64, -7.23, 20.87], [4.22, -4.86, 20.9], [2.88, -2.5, 21.18], [1.54, -0.16, 21.24], [8.39, -7.2, 21.12], [6.99, -4.83, 21.12], [5.62, -2.49, 21.13], [4.29, -0.17, 20.91], [11.13, -7.21, 20.89], [9.7, -4.83, 20.84], [8.35, -2.45, 20.89], [7.03, -0.14, 21.14], [2.91, -7.22, 21.27], [12.44, -4.86, 21.28], [11.09, -2.5, 21.24], [9.74, -0.16, 21.19], [3.88, -3.04, 12.34], [6.38, -1.37, 12.52], [5.56, -5.6, 12.36], [8.12, -3.89, 12.45], [10.56, -2.28, 12.33], [7.27, -8.16, 12.32], [9.79, -6.5, 12.55], [12.29, -4.78, 12.6], [8.81, 0.38, 12.53], [3.06, -7.26, 12.54], [2.15, -0.5, 12.32], [1.82, -2.67, 12.32], [4.24, -0.87, 12.25], [3.44, -5.22, 12.3], [5.99, -3.46, 12.3], [8.43, -1.82, 12.05], [5.15, -7.72, 12.3], [7.72, -6.14, 12.29], [10.12, -4.42, 12.28], [6.79, 0.7, 12.27], [11.88, -6.79, 12.17], [10.82, 0.13, 12.3], [3.88, -3.02, 14.48], [5.97, -3.47, 14.43], [6.35, -1.33, 14.46], [8.45, -1.77, 14.5], [5.56, -5.58, 14.46], [7.68, -6.04, 14.42], [8.06, -3.91, 14.46], [10.16, -4.34, 14.52], [10.52, -2.17, 14.42], [1.76, -2.61, 14.44], [7.29, -8.18, 14.45], [6.7, 0.8, 14.44], [9.84, -6.51, 14.48], [11.88, -6.9, 14.58], [12.27, -4.72, 14.54], [3.49, -5.16, 14.53], [8.81, 0.37, 14.49], [10.9, -0.05, 14.44], [3.09, -7.33, 14.55], [5.2, -7.74, 14.45], [2.11, -0.49, 14.44], [4.23, -0.89, 14.43], [5.94, -3.4, 16.57], [8.07, -3.88, 16.61], [8.43, -1.77, 16.64], [10.51, -2.18, 16.61], [7.68, -6.04, 16.53], [9.78, -6.45, 16.63], [10.15, -4.3, 16.65], [12.26, -4.75, 16.71], [1.78, -2.56, 16.59], [3.86, -3.0, 16.61], [6.7, 0.76, 16.58], [8.78, 0.37, 16.66], [11.88, -6.87, 16.74], [3.09, -7.29, 16.7], [3.47, -5.18, 16.68], [5.56, -5.6, 16.58], [10.88, -0.04, 16.6], [2.13, -0.45, 16.59], [5.21, -7.74, 16.57], [7.29, -8.16, 16.57], [4.22, -0.84, 16.56], [6.33, -1.32, 16.62], [3.96, 0.01, 0.95], [5.31, -7.05, 0.96], [3.96, -4.69, 1.05], [2.62, -2.31, 1.1], [6.7, 0.06, 1.03], [8.07, -7.02, 0.99], [6.71, -4.68, 1.0], [5.33, -2.33, 1.02], [9.42, 0.03, 1.1], [10.76, -7.04, 1.05], [9.4, -4.67, 1.01], [8.06, -2.3, 1.05], [1.27, 0.04, 1.12], [2.64, -7.03, 1.14], [12.15, -4.69, 1.15], [10.79, -2.34, 1.14], [5.32, -0.75, 3.25], [6.69, -7.81, 3.22], [5.34, -5.46, 3.23], [3.98, -3.09, 3.28], [8.03, -0.74, 3.27], [9.38, -7.8, 3.26], [8.04, -5.45, 3.22], [6.68, -3.1, 3.22], [10.78, -0.74, 3.29], [12.13, -7.8, 3.29], [10.75, -5.45, 3.27], [9.39, -3.1, 3.28], [2.62, -0.74, 3.31], [4.0, -7.8, 3.31], [2.64, -5.44, 3.33], [1.28, -3.1, 3.32], [6.67, -1.52, 5.48], [8.01, -8.57, 5.48], [6.67, -6.22, 5.49], [5.32, -3.88, 5.51], [9.4, -1.53, 5.46], [10.75, -8.58, 5.44], [9.39, -6.22, 5.47], [8.03, -3.87, 5.48], [1.26, -1.51, 5.55], [2.62, -8.57, 5.49], [12.12, -6.2, 5.49], [10.77, -3.86, 5.48], [3.97, -1.52, 5.54], [5.34, -8.58, 5.54], [3.99, -6.22, 5.54], [2.62, -3.86, 5.56], [8.06, -2.3, 7.69], [6.66, 0.09, 7.62], [8.03, -6.98, 7.68], [6.68, -4.65, 7.72], [10.74, -2.31, 7.74], [9.37, 0.05, 7.62], [10.75, -7.01, 7.63], [9.4, -4.61, 7.69], [2.6, -2.28, 7.87], [1.26, 0.06, 7.74], [2.6, -6.98, 7.67], [12.08, -4.6, 7.73], [5.31, -2.31, 7.73], [3.96, 0.05, 7.78], [5.35, -7.0, 7.83], [3.97, -4.63, 7.84], [11.11, -2.97, 10.42], [8.0, -0.73, 9.82], [9.41, -7.81, 9.85], [8.06, -5.47, 9.84], [10.64, -0.59, 9.8], [12.08, -7.75, 9.84], [10.73, -5.46, 9.84], [3.97, -3.1, 10.19], [2.46, -0.75, 10.17], [3.88, -7.8, 9.94], [2.54, -5.45, 9.89], [6.7, -3.08, 9.86], [5.34, -0.74, 9.9], [6.72, -7.84, 10.15], [5.34, -5.47, 10.24]]}, "run_times": ["search for forms and paths on the learned potential PET-MAD, 2 runs (183 to 185 atoms): 3,159 to 17,156 s each on 16 vCPUs (AMD EPYC).", "r²SCAN relaxations of forms, paths and saddles in the DFT code, 54 runs (183 to 185 atoms): 452 to 16,433 s each on 16 vCPUs (AMD EPYC, Intel Xeon, Intel Xeon 6975P-C).", "search for forms and paths on the learned potential PET-MAD, 14 runs (107 to 185 atoms): 2 to 5,399 s each on 8 vCPUs (AMD EPYC, Intel Xeon).", "r²SCAN single point, with a search for lower electronic states, in the DFT code, 23 runs (107 to 184 atoms): 40 to 66 s each on one H200.", "PBEsol stresses of the perfect crystal, for its lattice, in the DFT code (1 atoms): 5 s on 16 vCPUs (AMD EPYC).", "PBEsol single point, with a search for lower electronic states, in the DFT code, 10 runs (107 to 184 atoms): 20 to 29 s each on one H200.", "RPBE stresses of the perfect crystal, for its lattice, in the DFT code (1 atoms): 5 s on 16 vCPUs (AMD EPYC).", "RPBE single point, with a search for lower electronic states, in the DFT code, 10 runs (107 to 184 atoms): 21 to 44 s each on one H200.", "r²SCAN single point, with a search for lower electronic states, in the DFT code, 18 runs (109 to 185 atoms): 43 to 66 s each on one H100.", "PBEsol single point, with a search for lower electronic states, in the DFT code, 3 runs (185 atoms): 30 to 31 s each on one H100.", "RPBE single point, with a search for lower electronic states, in the DFT code, 3 runs (185 atoms): 30 to 39 s each on one H100.", "r²SCAN relaxations of forms, paths and saddles in the DFT code, 5 runs (107 to 109 atoms): 592 to 1,720 s each on 8 vCPUs (AMD EPYC)."]}